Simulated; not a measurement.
{"formula": "RaSnO3", "space_group": "Pm-3m", "property": "elastic stiffness", "method": {"name": "r²SCAN, from the stresses under strains of about 1% with the atoms relaxed, at 0 K", "program": "dft", "known_error": "In our tests of r²SCAN on semiconductors and insulators without moments, the bulk modulus was typically 6% from the measured one (167 crystals), and the shear modulus 4%, mostly too high (57)."}, "notes": ["The constants are the independent ones, in Voigt's notation.", "The first three moduli are a polycrystal's, as Hill's means of Reuss's and Voigt's bounds, and they give the sound speeds and the Debye temperature. The hydrostatic bulk modulus is a single crystal's, in the limit of zero pressure. The minimum conductivity is Cahill's estimate of what vibrations alone would carry in the same solid fully disordered, at high temperature, and isn't the crystal's.", "An elastically stable crystal can still have unstable vibrations.", "The values leave out spin–orbit coupling.", "The remaining notes are on the crystal's structure and ground state.", "Nearly all the compounds of Ra from which the hull is built are copies of like elements' compounds, so a missing competing phase is likelier than usual.", "The gap of an oxide of Zn, Cd, In or tetravalent Sn in r²SCAN is often half the real one."], "values": {"bulk_modulus_GPa": 152, "shear_modulus_GPa": 99.6, "young_modulus_GPa": 245, "poisson_ratio": 0.23, "elastically_stable": true, "elastic_constants_GPa": {"C11": 270, "C12": 93.0, "C44": 108}, "density_g_per_cm3": 8.93, "hydrostatic_bulk_modulus_GPa": 152, "bulk_modulus_bounds_GPa": [152, 152], "shear_modulus_bounds_GPa": [99.1, 100], "universal_anisotropy_index": 0.04, "bulk_over_shear_modulus": 1.53, "young_moduli_along_x_y_z_GPa": [222, 222, 222], "linear_compressibilities_along_x_y_z_per_TPa": [2.19, 2.19, 2.19], "longitudinal_sound_speed_km_per_s": 5.65, "transverse_sound_speed_km_per_s": 3.34, "mean_sound_speed_km_per_s": 3.7, "debye_temperature_K": 451, "minimum_lattice_thermal_conductivity_W_per_m_K": 1.1}, "structure": {"cell": {"a": 4.181}, "sites": [["Ra", "1a", 0, 0, 0], ["Sn", "1b", 0.5, 0.5, 0.5], ["O", "3c", 0, 0.5, 0.5]], "relaxed_in": "r²SCAN", "starting_structure": "a guess, made by putting other elements into another crystal's structure, with its cell estimated from like compounds, by learned potentials and a fit to DFT's volumes"}, "ground_state": {"method": "r²SCAN", "program": "dft", "energy_above_hull_meV_per_atom": 0, "magnetic_order": "none"}, "run_times": {"this_property": ["r²SCAN relaxation in a fixed cell for the elastic constants, 2 runs (5 atoms, 256 k-points, 1 step): 9 to 10 s each on 4 vCPUs (Intel Xeon)."]}}